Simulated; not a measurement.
{"formula": "BaGa2Br8", "space_group": "P2/c", "property": "orbital make-up of the electronic states", "method": {"name": "r²SCAN+rVV10, with Löwdin's projections of the states", "program": "our DFT code", "known_error": "In our tests on 61 crystals, our DFT code and VASP agreed within 0.05 eV on a centre and 1 point on a share nine times in ten, but another choice of orbitals often changes a share by 10 to 60% of itself, and typically moves a centre by 0.1 eV, or by 0.3 for an early metal's d and 0.7 for a metal's p."}, "notes": ["Our DFT code projects the states on free atoms' orbitals, made orthogonal by Löwdin's method, and our own script averages over energy, so counts and shares are approximate.", "A shell's centre is the mean energy of the middle 80% of its filled states, over all its element's atoms, and its marks are the means around their 10% and 90% points. Its count includes its share of the bonds, so a formally empty shell has one too.", "Energies are from the valence-band top, and states are counted down to −17 eV. A shell may have gaps between its marks, so its centre is a mean and needn't be a level. Weight in a distant band can pull a mark far out, and the centre too.", "The shares of the highest filled and the lowest empty state are means over any states that are degenerate with them. Those within 0.3 eV can differ, since a flatter band nearby can outweigh that state.", "The rest of the states lies in shells that aren't named, such as most elements' outer s, or in no orbital, as between the atoms. Most metals' empty p shells aren't projected on, so their neighbours' counts and shares take in part of that weight.", "The empty d shell of Ba is projected on for the shares, and not for the counts.", "The d shell of Ba is wide enough to take in part of the neighbours' states, so its weight in the filled states can be too high.", "These states are calculated without spin–orbit coupling, which would split Ba 5p and Br 4p.", "The remaining notes are on the crystal's structure and ground state.", "The gap of a halide in r²SCAN+rVV10 is typically 25 to 35% too narrow, by our tests."], "caution": "The crystal's structure or ground state is in some doubt; see the notes after the results.", "values": {"filled_shells": {"Ba 5p": {"electrons_per_atom": 6.0, "centre_eV": -11.37, "lower_mark_eV": -11.7, "upper_mark_eV": -11.3}, "Ga 4s": {"electrons_per_atom": 0.9, "centre_eV": -6.99, "lower_mark_eV": -14.2, "upper_mark_eV": -5.2}, "Ga 4p": {"electrons_per_atom": 1.6, "centre_eV": null, "lower_mark_eV": null, "upper_mark_eV": -2.0}, "Br 4p": {"electrons_per_atom": 5.4, "centre_eV": -1.3, "lower_mark_eV": -3.3, "upper_mark_eV": -0.3}}, "shares_within_0.3_eV_of_the_valence_band_top_percent": {"Br 4p": 98, "Ba 5d": 1, "the rest": 1}, "shares_within_0.3_eV_of_the_conduction_band_bottom_percent": {"Ga 4s": 41, "Br 4p": 32, "Ba 5d": 10, "Ga 4p": 1, "the rest": 15}, "shares_of_the_highest_filled_state_percent": {"Br 4p": 99, "the rest": 1}, "shares_of_the_lowest_empty_state_percent": {"Ga 4s": 40, "Br 4p": 28, "Ba 5d": 10, "Ga 4p": 1, "the rest": 21}}, "structure": {"cell": {"a": 8.077, "b": 7.394, "c": 13.149, "beta": 103.19}, "sites": [["Ba", "2e", 0, 0.1366, 0.25], ["Ga", "4g", 0.2084, 0.2811, 0.947], ["Br", "4g", 0.0812, 0.2107, 0.6068], ["Br", "4g", 0.2688, 0.4297, 0.3937], ["Br", "4g", 0.2927, 0.2795, 0.1296], ["Br", "4g", 0.3591, 0.0693, 0.8715]], "relaxed_in": "r²SCAN+rVV10", "starting_structure": "a guess, made by putting other elements into another crystal's structure, and relaxing or resizing it with learned potentials"}, "ground_state": {"method": "r²SCAN+rVV10", "program": "our DFT code", "energy_above_hull_meV_per_atom": 0, "magnetic_order": "none"}, "notes_on_the_results": {"notes": ["Part of Ga 4p lies far down, among the s bands, which pull its lower mark down to −14.0 eV, and can pull its centre too, which comes out at −5.98 eV, so neither is given as a value.", "The highest energy at which Ba 5p holds most of the states is −11.30 eV, and the next band begins 5.75 eV above that.", "The remaining notes are on the crystal's structure and ground state.", "Learned potentials relaxed some other structures of this formula and put them higher, and DFT didn't calculate them, so one may still be lower."]}, "run_times": {"this_property": ["Our DFT code, r²SCAN+rVV10 single point with density of states, 2 runs (22 atoms, 48 k-points, 280-point k-mesh for the density of states): 79 s to 1.7 min each on 16 vCPUs (Intel Xeon).", "Of these, the runs added for the analysis of the shells (methods run: r²SCAN+rVV10) used 21 vCPU-minutes.", "Of these, the runs added for the analysis of the band edges (methods run: r²SCAN+rVV10) used 27 vCPU-minutes.", "A calculation may also rest on runs that weren't added for it."]}}